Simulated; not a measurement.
{"property": "ideal tensile strength", "host": "GaS", "host_structure": "β-GaS-type", "load": "tension along [0 0 0 1]", "series": ["Ideal strengths of β-GaS-type GaS", "The ideal strength of β-GaS-type crystals in tension along [0 0 0 1]"], "definition": "The crystal is stretched along [0 0 0 1], which is z, with its atoms and the other five stresses relaxed. The x axis is along [2 -1 -1 0]. The ideal strength is the first peak of the true stress against the engineering strain, along a path that keeps the cell's periodicity and the symmetry that the load leaves. It is an upper bound for a crystal with no defects, and real ones usually fail far below it.", "method": "r²SCAN+rVV10, rev-vdW-DF2 and optB88-vdW each relaxed the crystal and followed its own path, in VASP 6.6.1 (a patched build), in a cell of 8 atoms with 768 k-points and Gaussian smearing of 0.1 eV. All values are from plane waves to 600 eV and the PAW datasets Ga_h and S_h. Stresses were corrected for the basis's Pulay stress. An optimiser of ours relaxed whatever the load's symmetry leaves free, until what was left should change the stress by about 1% or 0.02 GPa, though a point, even the peak, can be some 6% high where the crystal is about to give way. The highest point was then nudged, within that symmetry, and relaxed again more tightly. A fall of under 2% or 0.03 GPa isn't counted as a peak. The peak is the highest calculated point, so its strain can be off by half a step, and its stress can be about 2% low. The runs had no spin. r²SCAN+rVV10's path was tested near its highest stress, and further back if it was unstable there. The test took the phonons by finite displacements (Phonopy), at the 4 wavevectors of a supercell of 32 atoms with 32 k-points, and long waves in every direction from the elastic constants under that stress. It misses instabilities at other wavevectors, and any that has healed by that strain. Wavevectors are in the conventional cell's reciprocal vectors. Gaps are those on the k-mesh. There is no spin–orbit coupling, zero-point motion or temperature.", "known_errors": "On the cases calculated so far, the main method missed its check against published measurements, most of them taken from abstracts or at second hand: the limit in tension should be at least the strength of the best whiskers, nanowires and sheets, and was 2.4 times that at the median of 31 axes. But it was over 10% below in 5, mostly fcc metals along [1 1 0], whose measurements are themselves doubtful. Over all, the order was right in 84% of the pairs whose measurements differ by over 30%. In a sample of cases, a finer k-mesh with less smearing moved most peaks by under 1%, but several metals' by up to 7%. Where a curve pauses, the mesh can also decide whether that pause counts as the first peak, and so change the value severalfold. Single points in a second code, our DFT code, on the same structures gave most peak stresses within 2%, and all over 1 GPa within 6%. ", "doubts": ["Some of these results are doubtful; see the notes after them."], "peak_stress_GPa": {"r2SCAN+rVV10": 1.18}, "strain_at_the_peak_percent": {"r2SCAN+rVV10": 6.7, "rev-vdW-DF2": 8.6, "optB88-vdW": 8.8}, "how_the_path_ends": {"r2SCAN+rVV10, rev-vdW-DF2 and optB88-vdW": "The stress passes through a smooth peak."}, "earlier_instability": "In r²SCAN+rVV10 no tested phonon or long wave is clearly unstable at a strain of 6.2%, where the stress is 100% of its highest.", "unstrained_crystal": {"space_group": "P6_3/mmc (194)", "conventional_cell_to_which_the_indices_refer": {"r2SCAN+rVV10": {"a_ang": 3.581, "c_ang": 15.567, "gamma": 120.0}, "rev-vdW-DF2": {"a_ang": 3.611, "c_ang": 15.587, "gamma": 120.0}, "optB88-vdW": {"a_ang": 3.631, "c_ang": 15.621, "gamma": 120.0}}, "structure_r2SCAN+rVV10": {"cell_ang": [[3.581, 0.0, 0.0], [-1.79, 3.101, 0.0], [0.0, 0.0, 15.567]], "atoms_ang": ["Ga 0.000 2.067 2.674", "Ga 1.790 1.034 10.457", "Ga 1.790 1.034 12.894", "Ga 0.000 2.067 5.110", "S 0.000 2.067 9.385", "S 1.790 1.034 1.601", "S 1.790 1.034 6.183", "S 0.000 2.067 13.966"]}}, "path_r2SCAN+rVV10": {"columns": ["strain_percent", "stress_GPa", "energy_meV_per_atom", "volume_change_percent", "strain_along_x_percent", "strain_along_y_percent", "the_Ga–Ga_bond_that_stretches_most_ang", "space_between_layers_ang", "gap_eV"], "rows": ["0.0 | 0.0 | 0.0 | 0.0 | 0.0 | 0.0 | 2.437 | 3.202 | 1.87", "1.0 | 0.42 | 0.3 | 0.9 | -0.1 | -0.1 | 2.442 | 3.27 | 1.94", "1.75 | 0.57 | 0.7 | 1.6 | -0.1 | -0.1 | 2.443 | 3.323 | 2.0", "2.5 | 0.62 | 1.3 | 2.3 | -0.1 | -0.1 | 2.441 | 3.38 | 2.05", "3.8 | 1.01 | 2.8 | 3.4 | -0.2 | -0.2 | 2.447 | 3.467 | 2.13", "4.4 | 1.0 | 3.6 | 4.0 | -0.2 | -0.2 | 2.446 | 3.515 | 2.17", "5.0 | 1.01 | 4.5 | 4.6 | -0.2 | -0.2 | 2.447 | 3.564 | 2.2", "5.6 | 1.13 | 5.3 | 5.2 | -0.2 | -0.2 | 2.447 | 3.61 | 2.24", "6.2 | 1.18 | 6.3 | 5.8 | -0.2 | -0.2 | 2.448 | 3.658 | 2.27", "6.7 | 1.18 | 7.0 | 6.3 | -0.2 | -0.2 | 2.448 | 3.694 | 2.3", "7.5 | 1.18 | 8.2 | 7.0 | -0.2 | -0.2 | 2.448 | 3.753 | 2.33", "10.0 | 1.17 | 12.3 | 9.5 | -0.2 | -0.2 | 2.448 | 3.947 | 2.44", "12.5 | 1.06 | 16.2 | 12.0 | -0.2 | -0.2 | 2.446 | 4.144 | 2.52"]}, "tests_of_stability_r2SCAN+rVV10": {"columns": ["strain_percent", "lowest_phonon", "stiffness_of_the_softest_long_wave_GPa"], "rows": ["6.2 | 0.38 THz at Γ | 0.7"]}, "at_the_highest_stress_r2SCAN+rVV10": {"space_group": "P6_3/mmc (194)", "stresses_xx_yy_zz_yz_xz_xy_GPa_tension_positive": [-0.01, -0.01, 1.18, 0.0, 0.0, 0.0], "bonds_in_the_cell_with_their_lengths_unstrained_and_here_ang": ["2 Ga–Ga: 2.44 to 2.45", "12 Ga–S: 2.33 to 2.33"], "structure": {"cell_ang": [[3.573, 0.0, 0.0], [-1.787, 3.094, 0.0], [0.0, 0.0, 16.615]], "atoms_ang": ["Ga 0.000 2.063 2.930", "Ga 1.787 1.031 11.237", "Ga 1.787 1.031 13.685", "Ga 0.000 2.063 5.378", "S 0.000 2.063 10.154", "S 1.787 1.031 1.847", "S 1.787 1.031 6.461", "S 0.000 2.063 14.768"]}}, "notes_on_the_results": {"doubts": ["In r²SCAN+rVV10 the structure changes abruptly, or the stress dips, just past 3.8% strain and 1.01 GPa, so its highest stress may be another form's."]}, "run_times": ["r²SCAN+rVV10 relaxation of the crystal, in VASP (8 atoms): 2,507 s on 16 vCPUs (AMD EPYC).", "r²SCAN+rVV10 relaxations along the path, in VASP, 6 runs (8 atoms): 1,271 to 1,758 s each on 16 vCPUs (AMD EPYC).", "r²SCAN+rVV10 phonons and stiffness of the unstrained crystal, in VASP (32 atoms): 8,482 s on 32 vCPUs (Intel Xeon).", "r²SCAN+rVV10 phonons and stiffness of the strained crystal, in VASP (32 atoms): 10,437 s on 32 vCPUs (AMD EPYC).", "rev-vdW-DF2 relaxation of the crystal, in VASP (8 atoms): 272 s on 16 vCPUs (Intel Xeon).", "rev-vdW-DF2 relaxations along the path, in VASP, 2 runs (8 atoms): 289 to 1,315 s each on 16 vCPUs (AMD EPYC, Intel Xeon).", "optB88-vdW relaxation of the crystal, in VASP (8 atoms): 288 s on 16 vCPUs (AMD EPYC).", "optB88-vdW relaxations along the path, in VASP, 2 runs (8 atoms): 115 to 1,450 s each on 16 vCPUs (AMD EPYC, Intel Xeon)."]}